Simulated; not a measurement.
{"series": "Ordered monolayers: R–COOH → RCOO* + H*; bare monoclinic HfO₂(-111); 3.44 molecules per nm²", "what_changes": "the tail", "about": "These values are gathered from the members' own records, and the series may have further members that aren't given here. A pair of members is compared in the methods that have both. The methods disagree on it if two put it in opposite orders, each by more than any stated margin, and it's otherwise too close to tell if one is within that margin. Signs are counted likewise. A percentage is null where the mean size is within the margin. Agreement between methods doesn't show that they're right.", "quantities": [{"quantity": "the energy of the equation, per molecule, in eV", "methods_and_checks": ["Plane-wave PAW DFT in VASP 6.6.1, at 0 K with no vibrations. rev-vdW-DF2 relaxed the structures, and r²SCAN+rVV10, optB88-vdW and BEEF-vdW are single points on those. These calculations missed our marks against measured monolayers, as their changes of work function are off by 69 to 87%, mostly too negative, and their energies are unchecked. A second, harder search of 55 random layers found a packing over 0.1 eV lower for 3 of them, by up to 0.3 eV (16%). It moved their changes of work function, which depend strongly on the packing, by about 0.14 eV (12%) on average, and by up to 1.6 eV."], "members": [{"member": "R = 1H,1H,2H,2H-perfluorohexyl", "rev-vdW-DF2": -2.65, "r²SCAN+rVV10": -3.04, "optB88-vdW": -3.03, "BEEF-vdW": -2.33}, {"member": "R = pentafluorophenyl", "rev-vdW-DF2": -2.79, "r²SCAN+rVV10": -3.13, "optB88-vdW": -3.07, "BEEF-vdW": -2.42}, {"member": "R = 1H,1H,2H,2H-perfluorodecyl", "rev-vdW-DF2": -2.92, "r²SCAN+rVV10": -3.39, "optB88-vdW": -3.54, "BEEF-vdW": -2.74}], "agreement": {"margin": 0.1, "all methods": {"on_each_member's_sign": {"agree": 3, "disagree": 0}, "on_each_pair's_order": {"agree": 2, "disagree": 0, "too_close_to_tell": 1}}, "r²SCAN+rVV10 against rev-vdW-DF2": {"on_each_member's_sign": {"agree": 3, "disagree": 0}, "on_each_pair's_order": {"agree": 2, "disagree": 0, "too_close_to_tell": 1}, "mean_difference": -0.4, "mean_absolute_difference_as_percent_of_the_mean_size": 14.4, "mean_absolute_difference_in_changes_between_members_as_percent_of_their_mean_size": 48.1}, "optB88-vdW against rev-vdW-DF2": {"on_each_member's_sign": {"agree": 3, "disagree": 0}, "on_each_pair's_order": {"agree": 2, "disagree": 0, "too_close_to_tell": 1}, "mean_difference": -0.427, "mean_absolute_difference_as_percent_of_the_mean_size": 15.3, "mean_absolute_difference_in_changes_between_members_as_percent_of_their_mean_size": 125.9}, "BEEF-vdW against rev-vdW-DF2": {"on_each_member's_sign": {"agree": 3, "disagree": 0}, "on_each_pair's_order": {"agree": 2, "disagree": 0, "too_close_to_tell": 1}, "mean_difference": 0.29, "mean_absolute_difference_as_percent_of_the_mean_size": 10.4, "mean_absolute_difference_in_changes_between_members_as_percent_of_their_mean_size": 70.4}}}, {"quantity": "the change of work function, in eV", "methods_and_checks": ["Plane-wave PAW DFT in VASP 6.6.1, at 0 K with no vibrations. rev-vdW-DF2 relaxed the structures, and r²SCAN+rVV10, optB88-vdW and BEEF-vdW are single points on those. These calculations missed our marks against measured monolayers, as their changes of work function are off by 69 to 87%, mostly too negative, and their energies are unchecked. A second, harder search of 55 random layers found a packing over 0.1 eV lower for 3 of them, by up to 0.3 eV (16%). It moved their changes of work function, which depend strongly on the packing, by about 0.14 eV (12%) on average, and by up to 1.6 eV."], "members": [{"member": "R = 1H,1H,2H,2H-perfluorohexyl", "rev-vdW-DF2": -0.76, "r²SCAN+rVV10": -0.75, "optB88-vdW": -0.75, "BEEF-vdW": -0.64}, {"member": "R = pentafluorophenyl", "rev-vdW-DF2": -0.38, "r²SCAN+rVV10": -0.4, "optB88-vdW": -0.36, "BEEF-vdW": -0.25}, {"member": "R = 1H,1H,2H,2H-perfluorodecyl", "rev-vdW-DF2": -0.48, "r²SCAN+rVV10": -0.47, "optB88-vdW": -0.47, "BEEF-vdW": -0.36}], "agreement": {"margin": 0.3, "all methods": {"on_each_member's_sign": {"agree": 2, "disagree": 0, "too_close_to_tell": 1}, "on_each_pair's_order": {"agree": 1, "disagree": 0, "too_close_to_tell": 2}}, "r²SCAN+rVV10 against rev-vdW-DF2": {"on_each_member's_sign": {"agree": 3, "disagree": 0}, "on_each_pair's_order": {"agree": 1, "disagree": 0, "too_close_to_tell": 2}, "mean_difference": 0.0, "mean_absolute_difference_as_percent_of_the_mean_size": 2.5, "mean_absolute_difference_in_changes_between_members_as_percent_of_their_mean_size": null}, "optB88-vdW against rev-vdW-DF2": {"on_each_member's_sign": {"agree": 3, "disagree": 0}, "on_each_pair's_order": {"agree": 1, "disagree": 0, "too_close_to_tell": 2}, "mean_difference": 0.0133, "mean_absolute_difference_as_percent_of_the_mean_size": 2.5, "mean_absolute_difference_in_changes_between_members_as_percent_of_their_mean_size": null}, "BEEF-vdW against rev-vdW-DF2": {"on_each_member's_sign": {"agree": 2, "disagree": 0, "too_close_to_tell": 1}, "on_each_pair's_order": {"agree": 1, "disagree": 0, "too_close_to_tell": 2}, "mean_difference": 0.123, "mean_absolute_difference_as_percent_of_the_mean_size": 22.8, "mean_absolute_difference_in_changes_between_members_as_percent_of_their_mean_size": null}}}]}